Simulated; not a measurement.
{"series": "Pairs of Sb on a site of Si with a defect on a site of Ge in SiGe ordered as zinc blende, at the charge 0", "what_changes": "the partner", "about": "These values are gathered from the members' own records, and the series may have further members that aren't given here. A pair of members is compared in the methods that have both. The methods disagree on it if two put it in opposite orders, each by more than any stated margin, and it's otherwise too close to tell if one is within that margin. Signs are counted likewise. A percentage is null where the mean size is within the margin. Agreement between methods doesn't show that they're right.", "quantities": [{"quantity": "the relaxation volume, in Å³", "methods_and_checks": ["Plane-wave PAW DFT, from supercells' stresses, with each method on its own lattice. Against measurements, and as a share of their mean size, HSE06 missed the volumes of 12 dopants in Si, Ge, GaAs and diamond by 20% on average, the pressure shifts of 16 levels in Si, Ge, GaAs and InP by 19%, and the traceless dipoles of 6 defects in Si and diamond by 26%, with every clear sign right. Most of those levels' shifts are largely the band's own. No other host was checked, and so no oxide or nitride."], "members": [{"member": "B on a site of Ge", "HSE06": -8.9, "DD-r²SCAN": -8.0, "r²SCAN": -8.0}, {"member": "P on a site of Ge", "HSE06": 8.5, "DD-r²SCAN": 9.5, "r²SCAN": 9.7}], "agreement": {"margin": 0.7, "all methods": {"on_each_member's_sign": {"agree": 2, "disagree": 0}, "on_each_pair's_order": {"agree": 1, "disagree": 0}}, "DD-r²SCAN against HSE06": {"on_each_member's_sign": {"agree": 2, "disagree": 0}, "on_each_pair's_order": {"agree": 1, "disagree": 0}, "mean_difference": 0.95, "mean_absolute_difference_as_percent_of_the_mean_size": 10.9, "mean_absolute_difference_in_changes_between_members_as_percent_of_their_mean_size": 0.6}, "r²SCAN against HSE06": {"on_each_member's_sign": {"agree": 2, "disagree": 0}, "on_each_pair's_order": {"agree": 1, "disagree": 0}, "mean_difference": 1.05, "mean_absolute_difference_as_percent_of_the_mean_size": 12.1, "mean_absolute_difference_in_changes_between_members_as_percent_of_their_mean_size": 1.7}}}]}